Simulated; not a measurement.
{"series": "Diffusion of Cl in place of Si, with one Si vacancy, along grain boundaries of CoSi (B20)", "what_changes": "the boundary", "about": "These values are gathered from the members' own records, and the series may have further members that aren't given here. A pair of members is compared in the methods that have both. The methods disagree on it if two put it in opposite orders, each by more than any stated margin, and it's otherwise too close to tell if one is within that margin. Signs are counted likewise. A percentage is null where the mean size is within the margin. Agreement between methods doesn't show that they're right.", "quantities": [{"quantity": "migration barrier in the easiest direction, in eV", "methods_and_checks": ["Each migration barrier counts from the lowest state in its own cell, so a boundary that binds the mover can have a higher one than the crystal and still carry more. A migration barrier leaves out the cost of forming the defect. Antisites weren't sought beside a guest, while one of the host's own defects stands for any small group that was found with that atom less or more. Too few measurements could be compared to pass or fail our migration barriers in conducting compounds. The mean error of r²SCAN was 1.56 eV for 3 loosely measured activation energies of guests in films of TiN (205% of their size, with all of ours too high). Such measurements disagree widely, and a film may have open gaps between its grains."], "members": [{"member": "Σ5 (210) twin boundary"}, {"member": "Σ3 (112) twin boundary"}, {"member": "Σ3 (111) twin boundary"}]}, {"quantity": "segregation energy of the lowest state, in eV (negative where it's bound)", "methods_and_checks": ["Each migration barrier counts from the lowest state in its own cell, so a boundary that binds the mover can have a higher one than the crystal and still carry more. A migration barrier leaves out the cost of forming the defect. Antisites weren't sought beside a guest, while one of the host's own defects stands for any small group that was found with that atom less or more. Too few measurements could be compared to pass or fail our migration barriers in conducting compounds. The mean error of r²SCAN was 1.56 eV for 3 loosely measured activation energies of guests in films of TiN (205% of their size, with all of ours too high). Such measurements disagree widely, and a film may have open gaps between its grains. "], "members": [{"member": "Σ5 (210) twin boundary"}, {"member": "Σ3 (112) twin boundary"}, {"member": "Σ3 (111) twin boundary"}]}, {"quantity": "migration barrier in the easiest direction less the perfect crystal's, in eV", "methods_and_checks": ["Each migration barrier counts from the lowest state in its own cell, so a boundary that binds the mover can have a higher one than the crystal and still carry more. A migration barrier leaves out the cost of forming the defect. Antisites weren't sought beside a guest, while one of the host's own defects stands for any small group that was found with that atom less or more. Too few measurements could be compared to pass or fail our migration barriers in conducting compounds. The mean error of r²SCAN was 1.56 eV for 3 loosely measured activation energies of guests in films of TiN (205% of their size, with all of ours too high). Such measurements disagree widely, and a film may have open gaps between its grains."], "members": [{"member": "Σ5 (210) twin boundary"}, {"member": "Σ3 (112) twin boundary"}, {"member": "Σ3 (111) twin boundary"}]}, {"quantity": "activation energy of that mover's dilute flux in the easiest direction less the perfect crystal's, in eV (with the segregation energy counted)", "methods_and_checks": ["Each migration barrier counts from the lowest state in its own cell, so a boundary that binds the mover can have a higher one than the crystal and still carry more. A migration barrier leaves out the cost of forming the defect. Antisites weren't sought beside a guest, while one of the host's own defects stands for any small group that was found with that atom less or more. Too few measurements could be compared to pass or fail our migration barriers in conducting compounds. The mean error of r²SCAN was 1.56 eV for 3 loosely measured activation energies of guests in films of TiN (205% of their size, with all of ours too high). Such measurements disagree widely, and a film may have open gaps between its grains. "], "members": [{"member": "Σ5 (210) twin boundary"}, {"member": "Σ3 (112) twin boundary"}, {"member": "Σ3 (111) twin boundary"}]}]}